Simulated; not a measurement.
{"formula": "RhVSe4", "space_group": "Pmn2_1", "property": "magnetic ground state among collinear orders", "method": {"name": "r²SCAN+rVV10", "program": "dft", "known_error": "On metals of V to Ni other than oxides and halides in our tests, it told rightly whether a magnet has a net moment or is an antiferromagnet in 82 of 96, made strong magnets' net moments 14% too large on average, and gave moments to 13 of 22 that have no magnetic order. Its competing phases and elements may have used any of our builds. Put on one zero, their energies agreed within 0.13 meV per atom in nine of ten, but about one magnetic run in fifty ended in another state."}, "notes": ["The moments are spins alone, and a site's is that within a sphere whose radius is about 0.4 of its atom's shortest bond.", "A label such as V1 counts that element's sites, in the structure's order.", "Plain r²SCAN's moments in the antiferromagnetic metals that we tested were about right where the measured ones are large, but 1 to 2 μB too high where those are about 2 μB or less. Plain r²SCAN also gives moments, small or large, to many metals that have no magnetic order.", "Without a U, r²SCAN+rVV10 can turn an insulating sulfide or selenide with moments into a metal, as r²SCAN did GaV₄S₈ in our tests, though most such metals had no gap in HSE06 either."], "caution": "Some of these results are doubtful; see the notes after them.", "values": {"magnetic_order": "antiferromagnetic", "kind_of_order_is_decided_in_this_method": false, "net_moment_μB_per_formula_unit": 0.0, "site_moments_μB": {"V1": [0.29, -0.29], "V2": [0.34, -0.34], "Se2": [0.03, -0.03], "Se3": [0.06, -0.06], "Se5": [0.06, -0.06]}, "list_of_orders": [{"order": "the ground state's order (spins opposed in none of the V1–V2 pairs at 4.02 Å, all of the V1–V1 pairs at 6.36 Å and none of the V1–V2 pairs at 8.27 Å)", "energy_meV_per_magnetic_atom": -0.5}, {"order": "parallel spins", "energy_meV_per_magnetic_atom": 0}, {"order": "spins opposed in none of the V1–V2 pairs at 4.02 Å, none of the V1–V1 pairs at 6.36 Å and all of the V1–V2 pairs at 8.27 Å", "energy_meV_per_magnetic_atom": 0.1}]}, "structure": {"cell": {"a": 3.473, "b": 11.702, "c": 12.015}, "sites": [["Rh", "2a", 0, 0.0342, 0], ["Rh", "2a", 0, 0.2485, 0.4997], ["V", "2a", 0, 0.5479, 0.007], ["V", "2a", 0, 0.7616, 0.4956], ["Se", "2a", 0, 0.0656, 0.392], ["Se", "2a", 0, 0.1879, 0.8591], ["Se", "2a", 0, 0.3501, 0.1044], ["Se", "2a", 0, 0.4005, 0.6435], ["Se", "2a", 0, 0.5639, 0.4002], ["Se", "2a", 0, 0.6818, 0.8642], ["Se", "2a", 0, 0.8517, 0.1071], ["Se", "2a", 0, 0.8984, 0.6358]], "relaxed_in": "r²SCAN+rVV10", "starting_structure": "a guess, made by putting other elements into a known structure and scaling its cell"}, "ground_state": {"method": "r²SCAN+rVV10", "program": "dft", "energy_above_hull_meV_per_atom": 25}, "notes_on_the_results": {"notes": ["By their coarse meshes of k-points, the list's energies can be several meV off.", "The magnetic order is undecided, since the lowest states are too close to rank with confidence. The values are for one of them. Spins are parallel out to 4.02 Å, and opposed in all of the V1–V1 pairs at 6.35 Å and in all of the V1–V2 pairs at 6.38 Å. The spins form alternating (001) layers, 6.0 Å apart. DFT often gives a metal weak moments that the real one lacks, so this one's may not be real.", "This is the lowest state found from 16 collinear starts. The list's distances and energies, per V, are from rougher runs with fewer k-points, on the structure relaxed from parallel spins. With the two compared states relaxed and with the full k-points, this state lies 0.2 meV per V below parallel spins. The list leaves out further states, from +0.1 up."]}}